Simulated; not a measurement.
{"material": "P6₃/mmc Ti₃Al(0001) on P-4m2 InGaP₂(100) [zincblende (110)]", "family": "metals on semiconductors and insulators", "design": {"substrate": "InGaP2", "film": "Ti3Al", "fit": 1}, "method": "One abrupt interface between two stoichiometric slabs in vacuum, at 0 K, with the film strained to the substrate. Indices are on the axes of each space group's standard setting. Each crystal was relaxed beforehand in r²SCAN+rVV10 in VASP. The learned potential PET-MAD ranked its faces and endings, and with D3 chose the arrangement, and but for magnetic metals and some other magnets set the film's thinning and inner displacements and each slab's far face, which DFT holds as they are. r²SCAN+rVV10 in our DFT code (PAW, 480 eV, dipole correction) relaxed up to 6 Å on each side of the interface, and the same atoms of each slab alone, for up to three pairs of endings. The values are those of the pair with the highest work of separation less the cost of its two cuts, which is the potential's less what the bare slabs gain in DFT. Band edges are those of the unstrained bulk crystals in HSE06, plus any spin–orbit shift from r²SCAN in VASP, lined up by the atoms' potentials in each slab's middle, and followed to the interface along any field there.", "check_against_measurements": {"summary": "The barriers were compared with published measurements on 249 pairs, whatever face was measured and with a pair's two barriers related by its measured gap, and were 0.45 eV off for electrons and 0.53 for holes (root mean square), with the largest misses on wide gaps. Their differences between two substrates under one metal beat predicting none, though for electrons only narrowly without the gaps of over 5 eV, but those between two metals on one substrate didn't: they were 0.44 eV off against 0.38, though 70% of those measured at 0.2 eV or more had the right sign. The works were compared with those of 62 pairs, mostly from liquid drops on ceramics or glass and then raised by 28% (the median by which the solid metals' calculated surface energies exceed their liquids' measured surface tensions), and were 0.76 J/m² too high on average, most of all on nitrides, SiC and diamond, and their differences were worse than predicting none (1.04 against 0.54 J/m²). The dipole is unchecked. Where two metals' barriers were calculated to differ by 0.65 eV or more, the measured difference was typically a third of that, so a ranking of metals is the calculation's, and may not hold in real contacts. The 25 electron barriers that were calculated at 0.6 eV or less, with 1.5 eV or more for holes, were 0.5 eV too low on average. About a fifth of the library was added after this comparison: most of its magnets, ordered alloys and semimetals, every crystal of over 24 atoms, and those with Pr, Nd or a noble gas. Eleven electron barriers with those metals, seven of them Cr's, were then 0.77 eV off, or 0.43 without Cr on BN, which was 2.2 eV too low. Three more were stopped unfinished.", "properties": {"electron barrier": {"bar": "missed, with an error in a change of substrate of 0.63 eV, against a bar of 0.40 and 1.31 for predicting no change", "least_change_taken_as_resolved": "0.65 eV"}, "hole barrier": {"bar": "missed, with an error in a change of substrate of 0.80 eV, against a bar of 0.40 and 1.71 for predicting no change", "least_change_taken_as_resolved": "0.8 eV"}}, "failed": {"a barrier's change between two metals on one substrate": "an error of 0.44 eV, against a bar of 0.40 and 0.38 for predicting no change", "work of separation": "an error in a change of 1.04 J/m², against a bar of 0.45 and 0.54 for predicting no change"}}, "known_limit": "Against measurements of liquid metals on crystals with a gap, this method's works of separation did worse than predicting no change. They are those of ideal, clean faces, and can be many times the measured ones, above all on diamond, SiC and nitrides.", "warnings": ["Under this face, InGaP₂'s ordered cell has planes with unlike shares of In and Ga, where a random alloy's are alike. So its bare levels and the values belong to this ordering and ending, and needn't be the alloy's.", "InGaP₂ is a small ordered cell, which stands for a crystal whose mixed atoms are usually disordered. Its gap and band edges may differ from a random one's by a few tenths of an eV.", "Nothing tests how far the two crystals would react in time, or whether this interface could be grown. Other faces, endings or oxygen contents can give very different values."], "caution": "Some of these results are doubtful; see the notes after them.", "substrate": {"formula": "InGaP2", "space_group": "P-4m2", "lattice_lengths_A": [3.985, 3.985, 5.709], "face": "(100)", "cells_in_the_ending": 1, "outer_planes_before_relaxing": "GaP, InP at 2.0 Å", "on_the_relaxed_bare_face": "each element's outermost atom lies at a depth of 0.0 Å for P, 0.7 Å for Ga and 2.1 Å for In", "hse06_gap_eV": 1.78, "r2scan_rvv10_gap_without_spin_orbit_coupling_eV": 1.39, "spin_orbit_coupling_included": true, "bare_ionisation_energy_eV": 5.76, "bare_electron_affinity_eV": 3.98}, "film": {"formula": "Ti3Al", "space_group": "P6_3/mmc", "lattice_lengths_A": [5.74, 5.74, 4.624], "face": "(0001)", "cells_in_the_ending": 1, "outer_planes_before_relaxing": "Ti₃Al, Ti₃Al at 2.3 Å", "on_the_relaxed_bare_face": "each element's outermost atom lies at a depth of 0.0 Å for Al and 0.1 Å for Ti", "note": "The lattice lengths are the unstrained crystal's, and the bare levels the strained film's.", "bare_work_function_eV": 4.36}, "fit": "4 cells of Ti₃Al(0001) on 5 of InGaP₂(100), with [11-20] along [001], in 113.7 Å² and 200 atoms; the film is strained by +0.2% and −0.5% in the plane and +0.2% along its normal", "values": {"electron_barrier_eV": 0.65, "hole_barrier_eV": 1.13, "work_of_separation_J_per_m2": 2.63, "shortest_distance_across_A": 2.32, "interface_dipole_eV": -0.27}, "standard_errors": {}, "definitions": {"electron_barrier_eV": "The substrate's conduction edge less the Fermi level.", "hole_barrier_eV": "The Fermi level less the substrate's valence edge.", "work_of_separation_J_per_m2": "The energy to part the interface into two relaxed slabs, with the film still strained.", "shortest_distance_across_A": "The shortest distance between an atom of the substrate and one of the film.", "interface_dipole_eV": "How far joining raises the film's levels against the substrate's, from where a common vacuum level puts them."}, "search": ["the learned potential PET-MAD, with D3's dispersion, relaxed 32 placings of 2 pairs of endings, and has a work of separation of 2.57 J/m² for this one", "InGaP₂ ends, before relaxing and in one cell of its face, in GaP, InP at 2.0 Å", "Ti₃Al ends, before relaxing and in one cell of its face, in Ti₃Al, Ti₃Al at 2.3 Å", "InGaP₂'s indices are on its ordered cell's axes, and its (100) is the (110) face of its parent zincblende"], "other_endings": ["in the same DFT with InGaP₂ ending in InP, GaP at 2.0 Å, which ranks 0.11 J/m² behind: electron barrier 0.63 eV, hole barrier 1.15 eV, dipole +0.09 eV and work of separation 2.52 J/m², with a bare ionisation energy of 5.42 eV for InGaP₂ and Ti–P nearest across (its joined cell's furthest atom, of P, moved 1.05 Å; less sure, for the start of a reaction or of mixing)"], "bonding": "shortest distance across 2.32 Å (Al–P, the film's atom first); contacts within 1.17 times their covalent radii and 0.7 Å of both atoms' shortest: Al–P 1.8 per nm² at 2.32–2.45 Å, Ti–P 11.4 per nm² at 2.40–2.93 Å, Ti–Ga 10.5 per nm² at 2.48–3.17 Å, Al–Ga 2.6 per nm² at 2.61–2.79 Å", "structure": {"cell_A": [[0.0, 5.709, 0.0], [-19.923, 0.0, 0.0], [0.0, 0.0, 48.0]], "symbols": "In P Ga P In P Ga P In P Ga P In P Ga P In P Ga P In P Ga P In P Ga P In P Ga P In P Ga P In P Ga P In P Ga P In P Ga P In P Ga P In P Ga P In P Ga P In P Ga P In P Ga P In P Ga P In P Ga P In P Ga P In P Ga P In P Ga P In P Ga P In P Ga P In P Ga P In P Ga P In P Ga P In P Ga P In P Ga P In P Ga P Ti Ti Ti Al Ti Ti Ti Al Ti Ti Ti Al Ti Ti Ti Al Ti Ti Ti Al Ti Ti Ti Al Ti Ti Ti Al Ti Ti Ti Al Ti Ti Ti Al Ti Ti Ti Al Ti Ti Ti Al Ti Ti Ti Al Ti Ti Ti Al Ti Ti Ti Al Ti Ti Ti Al Ti Ti Ti Al Ti Ti Ti Al Ti Ti Ti Al Ti Ti Ti Al Ti Ti Ti Al", "substrate_atoms": 120, "positions_from_the_learned_potential_A": [[-15.94, 5.31, 7.84], [-13.95, 3.95, 7.28], [-13.94, 2.84, 9.39], [-15.94, 1.53, 9.42], [-15.94, 5.7, 11.45], [-13.95, 4.13, 11.42], [-13.95, 2.85, 13.42], [-15.94, 1.55, 13.42], [-15.94, 0.0, 15.41], [-13.95, 4.16, 15.41], [-13.95, 2.85, 17.4], [-15.94, 1.55, 17.4], [-15.94, 0.0, 19.39], [-13.95, 4.16, 19.39], [-13.95, 2.85, 21.39], [-15.94, 1.55, 21.39], [-15.94, 0.0, 23.38], [-13.95, 4.16, 23.38], [-13.97, 2.87, 25.34], [-15.92, 1.54, 25.37], [-16.05, 0.11, 27.44], [-14.07, 4.21, 27.3], [-14.21, 2.99, 29.25], [-16.31, 1.61, 29.49], [-11.96, 5.31, 7.84], [-9.97, 3.95, 7.28], [-9.96, 2.84, 9.39], [-11.95, 1.53, 9.42], [-11.95, 5.7, 11.45], [-9.96, 4.13, 11.42], [-9.96, 2.85, 13.42], [-11.95, 1.55, 13.42], [-11.95, 0.0, 15.41], [-9.96, 4.16, 15.41], [-9.96, 2.85, 17.4], [-11.95, 1.55, 17.4], [-11.95, 0.0, 19.39], [-9.96, 4.16, 19.39], [-9.96, 2.85, 21.39], [-11.95, 1.55, 21.39], [-11.95, 0.0, 23.38], [-9.96, 4.16, 23.38], [-9.94, 2.83, 25.36], [-11.97, 1.56, 25.4], [-12.01, 5.68, 27.37], [-10.01, 4.13, 27.36], [-10.44, 2.97, 29.37], [-12.46, 1.36, 29.48], [-7.98, 5.31, 7.84], [-5.98, 3.95, 7.28], [-5.98, 2.84, 9.39], [-7.97, 1.53, 9.42], [-7.97, 5.7, 11.45], [-5.98, 4.13, 11.42], [-5.98, 2.85, 13.42], [-7.97, 1.55, 13.42], [-7.97, 0.0, 15.41], [-5.98, 4.16, 15.41], [-5.98, 2.85, 17.4], [-7.97, 1.55, 17.4], [-7.97, 0.0, 19.39], [-5.98, 4.16, 19.39], [-5.98, 2.85, 21.39], [-7.97, 1.55, 21.39], [-7.97, 0.0, 23.38], [-5.98, 4.16, 23.38], [-5.97, 2.86, 25.39], [-7.95, 1.49, 25.5], [-7.95, 5.63, 27.57], [-5.86, 4.14, 27.44], [-5.55, 2.82, 29.36], [-8.3, 1.55, 29.56], [-3.99, 5.31, 7.84], [-2.0, 3.95, 7.28], [-1.99, 2.84, 9.39], [-3.98, 1.53, 9.42], [-3.98, 5.7, 11.45], [-1.99, 4.13, 11.42], [-1.99, 2.85, 13.42], [-3.98, 1.55, 13.42], [-3.98, 0.0, 15.41], [-1.99, 4.16, 15.41], [-1.99, 2.85, 17.4], [-3.98, 1.55, 17.4], [-3.98, 0.0, 19.39], [-1.99, 4.16, 19.39], [-1.99, 2.85, 21.39], [-3.98, 1.55, 21.39], [-3.98, 0.0, 23.38], [-1.99, 4.16, 23.38], [-2.04, 2.81, 25.28], [-4.01, 1.51, 25.42], [-3.83, 0.03, 27.49], [-1.92, 4.14, 27.18], [-1.42, 3.4, 29.32], [-3.35, 1.58, 29.51], [-0.01, 5.31, 7.84], [-17.94, 3.95, 7.28], [-17.93, 2.84, 9.39], [-19.92, 1.53, 9.42], [-19.92, 5.7, 11.45], [-17.93, 4.13, 11.42], [-17.93, 2.85, 13.42], [0.0, 1.55, 13.42], [0.0, 0.0, 15.41], [-17.93, 4.16, 15.41], [-17.93, 2.85, 17.4], [0.0, 1.55, 17.4], [0.0, 0.0, 19.39], [-17.93, 4.16, 19.39], [-17.93, 2.85, 21.39], [0.0, 1.55, 21.39], [0.0, 0.0, 23.38], [-17.93, 4.16, 23.38], [-17.88, 2.83, 25.27], [-19.92, 1.64, 25.3], [-19.92, 0.04, 27.15], [-17.95, 4.21, 27.15], [-18.16, 3.49, 29.32], [-0.22, 0.14, 29.67], [-2.23, 2.94, 40.62], [-19.81, 4.28, 40.62], [-2.22, 5.63, 40.62], [-19.71, 1.43, 40.72], [-18.88, 2.84, 38.39], [-1.4, 1.43, 38.39], [-18.88, 0.02, 38.39], [-1.44, 4.29, 38.33], [-2.25, 2.89, 36.05], [-19.74, 4.28, 36.05], [-2.26, 5.69, 36.05], [-19.7, 1.43, 36.05], [-18.89, 2.82, 33.74], [-1.4, 1.4, 33.72], [-18.84, 0.01, 33.72], [-1.43, 4.3, 33.71], [-2.38, 2.84, 31.58], [-19.71, 4.24, 31.36], [-2.25, 5.67, 31.27], [-19.68, 1.5, 31.51], [-17.17, 0.08, 40.62], [-14.83, 1.43, 40.62], [-17.17, 2.77, 40.62], [-14.72, 4.28, 40.72], [-13.9, 5.69, 38.39], [-16.35, 4.28, 38.39], [-13.9, 2.88, 38.39], [-16.38, 1.43, 38.33], [-17.19, 0.03, 36.05], [-14.76, 1.43, 36.05], [-17.2, 2.84, 36.05], [-14.72, 4.28, 36.05], [-13.88, 5.68, 33.73], [-16.33, 4.29, 33.73], [-13.91, 2.87, 33.75], [-16.36, 1.41, 33.72], [-17.17, 0.03, 31.32], [-14.68, 1.43, 31.41], [-17.15, 2.84, 31.55], [-14.69, 4.31, 31.49], [-12.19, 2.94, 40.62], [-9.85, 4.28, 40.62], [-12.19, 5.63, 40.62], [-9.74, 1.43, 40.72], [-8.92, 2.84, 38.39], [-11.36, 1.43, 38.39], [-8.92, 0.02, 38.39], [-11.4, 4.29, 38.33], [-12.21, 2.89, 36.05], [-9.78, 4.28, 36.05], [-12.22, 5.69, 36.05], [-9.74, 1.43, 36.05], [-8.93, 2.82, 33.75], [-11.37, 1.42, 33.73], [-8.89, 0.03, 33.75], [-11.4, 4.28, 33.77], [-12.18, 2.9, 31.47], [-9.75, 4.31, 31.59], [-12.18, 5.65, 31.48], [-9.76, 1.42, 31.54], [-7.21, 0.08, 40.62], [-4.87, 1.43, 40.62], [-7.2, 2.77, 40.62], [-4.76, 4.28, 40.72], [-3.94, 5.69, 38.39], [-6.38, 4.28, 38.39], [-3.93, 2.88, 38.39], [-6.42, 1.43, 38.33], [-7.23, 0.03, 36.05], [-4.8, 1.43, 36.05], [-7.24, 2.84, 36.05], [-4.76, 4.28, 36.05], [-3.9, 5.71, 33.71], [-6.4, 4.32, 33.73], [-3.98, 2.91, 33.78], [-6.44, 1.44, 33.75], [-7.27, 0.11, 31.37], [-4.84, 1.46, 31.51], [-7.25, 2.87, 31.42], [-4.79, 4.33, 31.5]], "relaxed_positions_A": [[-15.94, 5.31, 7.84], [-13.95, 3.95, 7.28], [-13.94, 2.84, 9.39], [-15.94, 1.53, 9.42], [-15.94, 5.7, 11.45], [-13.95, 4.13, 11.42], [-13.95, 2.85, 13.42], [-15.94, 1.55, 13.42], [-15.94, 0.0, 15.41], [-13.95, 4.16, 15.41], [-13.95, 2.85, 17.4], [-15.94, 1.55, 17.4], [-15.94, 0.0, 19.39], [-13.95, 4.16, 19.39], [-13.95, 2.85, 21.39], [-15.94, 1.55, 21.39], [-15.94, 0.0, 23.38], [-13.95, 4.16, 23.38], [-13.97, 2.86, 25.36], [-15.93, 1.54, 25.37], [-16.03, 0.1, 27.45], [-14.07, 4.2, 27.32], [-14.2, 3.01, 29.31], [-16.31, 1.57, 29.52], [-11.96, 5.31, 7.84], [-9.97, 3.95, 7.28], [-9.96, 2.84, 9.39], [-11.95, 1.53, 9.42], [-11.95, 5.7, 11.45], [-9.96, 4.13, 11.42], [-9.96, 2.85, 13.42], [-11.95, 1.55, 13.42], [-11.95, 0.0, 15.41], [-9.96, 4.16, 15.41], [-9.96, 2.85, 17.4], [-11.95, 1.55, 17.4], [-11.95, 0.0, 19.39], [-9.96, 4.16, 19.39], [-9.96, 2.85, 21.39], [-11.95, 1.55, 21.39], [-11.95, 0.0, 23.38], [-9.96, 4.16, 23.38], [-9.94, 2.82, 25.37], [-11.97, 1.55, 25.41], [-12.0, 5.68, 27.4], [-10.01, 4.13, 27.35], [-10.44, 2.94, 29.35], [-12.46, 1.33, 29.51], [-7.98, 5.31, 7.84], [-5.98, 3.95, 7.28], [-5.98, 2.84, 9.39], [-7.97, 1.53, 9.42], [-7.97, 5.7, 11.45], [-5.98, 4.13, 11.42], [-5.98, 2.85, 13.42], [-7.97, 1.55, 13.42], [-7.97, 0.0, 15.41], [-5.98, 4.16, 15.41], [-5.98, 2.85, 17.4], [-7.97, 1.55, 17.4], [-7.97, 0.0, 19.39], [-5.98, 4.16, 19.39], [-5.98, 2.85, 21.39], [-7.97, 1.55, 21.39], [-7.97, 0.0, 23.38], [-5.98, 4.16, 23.38], [-5.98, 2.87, 25.39], [-7.95, 1.48, 25.49], [-7.95, 5.63, 27.6], [-5.86, 4.14, 27.44], [-5.55, 2.82, 29.38], [-8.33, 1.53, 29.59], [-3.99, 5.31, 7.84], [-2.0, 3.95, 7.28], [-1.99, 2.84, 9.39], [-3.98, 1.53, 9.42], [-3.98, 5.7, 11.45], [-1.99, 4.13, 11.42], [-1.99, 2.85, 13.42], [-3.98, 1.55, 13.42], [-3.98, 0.0, 15.41], [-1.99, 4.16, 15.41], [-1.99, 2.85, 17.4], [-3.98, 1.55, 17.4], [-3.98, 0.0, 19.39], [-1.99, 4.16, 19.39], [-1.99, 2.85, 21.39], [-3.98, 1.55, 21.39], [-3.98, 0.0, 23.38], [-1.99, 4.16, 23.38], [-2.05, 2.81, 25.29], [-4.02, 1.52, 25.39], [-3.87, 0.07, 27.48], [-1.95, 4.2, 27.14], [-1.69, 3.6, 29.36], [-3.35, 1.52, 29.53], [-0.01, 5.31, 7.84], [-17.94, 3.95, 7.28], [-17.93, 2.84, 9.39], [-19.92, 1.53, 9.42], [-19.92, 5.7, 11.45], [-17.93, 4.13, 11.42], [-17.93, 2.85, 13.42], [0.0, 1.55, 13.42], [0.0, 0.0, 15.41], [-17.93, 4.16, 15.41], [-17.93, 2.85, 17.4], [0.0, 1.55, 17.4], [0.0, 0.0, 19.39], [-17.93, 4.16, 19.39], [-17.93, 2.85, 21.39], [0.0, 1.55, 21.39], [0.0, 0.0, 23.38], [-17.93, 4.16, 23.38], [-17.89, 2.83, 25.29], [-19.92, 1.64, 25.31], [-19.92, 0.04, 27.18], [-17.95, 4.22, 27.15], [-18.17, 3.53, 29.35], [-0.15, 0.11, 29.7], [-2.21, 2.93, 40.66], [-19.8, 4.28, 40.66], [-2.21, 5.62, 40.66], [-19.69, 1.42, 40.76], [-18.86, 2.83, 38.43], [-1.39, 1.42, 38.43], [-18.86, 0.02, 38.43], [-1.42, 4.28, 38.37], [-2.24, 2.88, 36.09], [-19.73, 4.28, 36.08], [-2.25, 5.69, 36.09], [-19.69, 1.42, 36.09], [-18.86, 2.81, 33.77], [-1.38, 1.38, 33.74], [-18.81, 0.0, 33.73], [-1.42, 4.28, 33.76], [-2.36, 2.83, 31.61], [-19.7, 4.22, 31.44], [-2.23, 5.63, 31.33], [-19.69, 1.49, 31.53], [-17.15, 0.08, 40.66], [-14.82, 1.42, 40.66], [-17.15, 2.77, 40.66], [-14.71, 4.28, 40.76], [-13.88, 5.69, 38.43], [-16.33, 4.28, 38.43], [-13.88, 2.87, 38.43], [-16.37, 1.43, 38.37], [-17.18, 0.03, 36.09], [-14.75, 1.42, 36.08], [-17.19, 2.83, 36.09], [-14.71, 4.28, 36.09], [-13.87, 5.67, 33.77], [-16.33, 4.29, 33.75], [-13.88, 2.86, 33.77], [-16.33, 1.41, 33.77], [-17.14, 0.03, 31.37], [-14.67, 1.4, 31.43], [-17.15, 2.82, 31.55], [-14.67, 4.29, 31.53], [-12.17, 2.93, 40.66], [-9.84, 4.28, 40.66], [-12.17, 5.62, 40.66], [-9.73, 1.42, 40.76], [-8.9, 2.83, 38.43], [-11.35, 1.42, 38.43], [-8.9, 0.02, 38.43], [-11.39, 4.28, 38.37], [-12.2, 2.88, 36.09], [-9.77, 4.28, 36.08], [-12.21, 5.69, 36.09], [-9.73, 1.42, 36.09], [-8.91, 2.84, 33.76], [-11.36, 1.41, 33.77], [-8.9, 0.01, 33.78], [-11.38, 4.27, 33.81], [-12.14, 2.89, 31.49], [-9.77, 4.33, 31.57], [-12.17, 5.65, 31.52], [-9.73, 1.43, 31.59], [-7.19, 0.08, 40.66], [-4.86, 1.42, 40.66], [-7.19, 2.77, 40.66], [-4.75, 4.28, 40.76], [-3.92, 5.69, 38.43], [-6.37, 4.28, 38.43], [-3.92, 2.87, 38.43], [-6.41, 1.43, 38.37], [-7.22, 0.03, 36.09], [-4.79, 1.42, 36.08], [-7.23, 2.83, 36.09], [-4.75, 4.28, 36.09], [-3.88, 5.7, 33.73], [-6.38, 4.33, 33.75], [-3.98, 2.89, 33.8], [-6.42, 1.43, 33.79], [-7.27, 0.1, 31.43], [-4.84, 1.43, 31.52], [-7.2, 2.86, 31.49], [-4.77, 4.31, 31.52]], "largest_force_eV_per_A": 0.035}, "notes_on_the_results": {"warnings": ["The joined cell has rearranged, moving an atom of P in InGaP₂ by 1.5 Å, and another search could end elsewhere."]}, "run_times": ["structure search with the learned potential PET-MAD and D3 (200 atoms): 440 s on 16 vCPUs (AMD EPYC).", "r²SCAN+rVV10 potentials and edges of a bulk crystal in our DFT code (4 atoms): 5 s on 16 vCPUs (AMD EPYC).", "HSE06 band edges of a bulk crystal in our DFT code (4 atoms): 8 s on 16 vCPUs (AMD EPYC).", "r²SCAN+rVV10 relaxation of a slab in our DFT code, 5 runs (80 to 200 atoms): 224 to 1,840 s each on 16 vCPUs (AMD EPYC).", "r²SCAN+rVV10 single point of a slab in our DFT code, 2 runs (200 atoms): 242 to 244 s each on 60 vCPUs (AMD EPYC).", "r²SCAN+rVV10 single point of a slab in our DFT code, 3 runs (80 to 120 atoms): 92 to 136 s each on 16 vCPUs (AMD EPYC)."]}